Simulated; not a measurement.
{"material": "C2/m NbSb₂(001) on I4/mmm Bi₂O₂Se(112)", "family": "metals on semiconductors and insulators", "design": {"substrate": "Bi2O2Se", "film": "NbSb2", "fit": 1}, "method": "One abrupt interface between two stoichiometric slabs in vacuum, at 0 K, with the film strained to the substrate. Indices are on the axes of each space group's standard setting. Each crystal was relaxed beforehand in r²SCAN+rVV10 in VASP. The learned potential PET-MAD ranked its faces and endings, and with D3 chose the arrangement, and but for magnetic metals and some other magnets set the film's thinning and inner displacements and each slab's far face, which DFT holds as they are. r²SCAN+rVV10 in our DFT code (PAW, 480 eV, dipole correction) relaxed up to 6 Å on each side of the interface, and the same atoms of each slab alone, for up to three pairs of endings. The values are those of the pair with the highest work of separation less the cost of its two cuts, which is the potential's less what the bare slabs gain in DFT. Band edges are those of the unstrained bulk crystals in HSE06, plus any spin–orbit shift, lined up by the atoms' potentials in each slab's middle, and followed to the interface along any field there. The spin–orbit shifts of Bi₂O₂Se are HSE06's own, on that build. They're how far the whole zone's edges move, against the mean potential, when the coupling is turned on.", "check_against_measurements": {"summary": "The barriers were compared with published measurements on 249 pairs, whatever face was measured and with a pair's two barriers related by its measured gap, and were 0.45 eV off for electrons and 0.53 for holes (root mean square), with the largest misses on wide gaps. Their differences between two substrates under one metal beat predicting none, though for electrons only narrowly without the gaps of over 5 eV, but those between two metals on one substrate didn't: they were 0.44 eV off against 0.38, though 70% of those measured at 0.2 eV or more had the right sign. The works were compared with those of 62 pairs, mostly from liquid drops on ceramics or glass and then raised by 28% (the median by which the solid metals' calculated surface energies exceed their liquids' measured surface tensions), and were 0.76 J/m² too high on average, most of all on nitrides, SiC and diamond, and their differences were worse than predicting none (1.04 against 0.54 J/m²). The dipole is unchecked. Where two metals' barriers were calculated to differ by 0.65 eV or more, the measured difference was typically a third of that, so a ranking of metals is the calculation's, and may not hold in real contacts. The 25 electron barriers that were calculated at 0.6 eV or less, with 1.5 eV or more for holes, were 0.5 eV too low on average. About a fifth of the library was added after this comparison: most of its magnets, ordered alloys and semimetals, every crystal of over 24 atoms, and those with Pr, Nd or a noble gas. Eleven electron barriers with those metals, seven of them Cr's, were then 0.77 eV off, or 0.43 without Cr on BN, which was 2.2 eV too low. Three more were stopped unfinished.", "properties": {"electron barrier": {"bar": "missed, with an error in a change of substrate of 0.63 eV, against a bar of 0.40 and 1.31 for predicting no change", "least_change_taken_as_resolved": "0.65 eV"}, "hole barrier": {"bar": "missed, with an error in a change of substrate of 0.80 eV, against a bar of 0.40 and 1.71 for predicting no change", "least_change_taken_as_resolved": "0.8 eV"}}, "failed": {"a barrier's change between two metals on one substrate": "an error of 0.44 eV, against a bar of 0.40 and 0.38 for predicting no change", "work of separation": "an error in a change of 1.04 J/m², against a bar of 0.45 and 0.54 for predicting no change"}}, "known_limit": "Against measurements of liquid metals on crystals with a gap, this method's works of separation did worse than predicting no change. They are those of ideal, clean faces, and can be many times the measured ones, above all on diamond, SiC and nitrides. Our DFT code often warns that a k-mesh, which is shifted off Γ, lacks the crystal's symmetry. For 107 bulk crystals with that warning, the HSE06 gaps were within 0.1 eV of VASP's. Its effect on the slabs is untested.", "warnings": ["Nothing tests how far the two crystals would react in time, or whether this interface could be grown. Other faces, endings or oxygen contents can give very different values."], "caution": "Some of these results are doubtful; see the notes after them.", "substrate": {"formula": "Bi2O2Se", "space_group": "I4/mmm", "lattice_lengths_A": [3.884, 3.884, 12.224], "face": "(112)", "cells_in_the_ending": 1, "outer_planes_before_relaxing": "Bi, O₂Se at 0.7 Å, Bi at 1.5 Å, Bi at 2.5 Å", "on_the_relaxed_bare_face": "each element's outermost atom lies at a depth of 0.0 Å for Bi, 0.4 Å for O and 0.4 Å for Se", "hse06_gap_eV": 0.86, "r2scan_rvv10_gap_without_spin_orbit_coupling_eV": 0.85, "spin_orbit_coupling_included": true, "bare_ionisation_energy_eV": 5.27, "bare_electron_affinity_eV": 4.41}, "film": {"formula": "NbSb2", "space_group": "C2/m", "lattice_lengths_A": [10.262, 3.658, 8.371], "face": "(001)", "cells_in_the_ending": 1, "outer_planes_before_relaxing": "Nb, Sb at 0.6 Å, Sb at 2.2 Å, Nb at 2.8 Å", "on_the_relaxed_bare_face": "each element's outermost atom lies at a depth of 0.0 Å for Sb and 0.1 Å for Nb", "note": "The lattice lengths are the unstrained crystal's, and the bare levels the strained film's.", "bare_work_function_eV": 3.77}, "fit": "4 cells of NbSb₂(001) on 2 of Bi₂O₂Se(112), with [110] along [1-10], in 73.6 Å² and 138 atoms; the film is strained by +1.7% and −3.6% in the plane and +0.8% along its normal", "values": {"electron_barrier_eV": null, "hole_barrier_eV": null, "work_of_separation_J_per_m2": 2.1, "shortest_distance_across_A": 1.99, "interface_dipole_eV": null}, "standard_errors": {"electron_barrier_eV": null, "hole_barrier_eV": null, "interface_dipole_eV": null}, "definitions": {"electron_barrier_eV": "The substrate's conduction edge less the Fermi level.", "hole_barrier_eV": "The Fermi level less the substrate's valence edge.", "work_of_separation_J_per_m2": "The energy to part the interface into two relaxed slabs, with the film still strained.", "shortest_distance_across_A": "The shortest distance between an atom of the substrate and one of the film.", "interface_dipole_eV": "How far joining raises the film's levels against the substrate's, from where a common vacuum level puts them.", "standard_errors": "Rough allowances for tied endings, a field in a slab, charge in r²SCAN's bands or a semimetal's gap on the k-mesh. They aren't statistical, and leave out the method's own error."}, "search": ["the learned potential PET-MAD, with D3's dispersion, relaxed 48 placings of 3 pairs of endings, and has a work of separation of 2.16 J/m² for this one", "Bi₂O₂Se ends, before relaxing and in one cell of its face, in Bi, O₂Se at 0.7 Å, Bi at 1.5 Å, Bi at 2.5 Å", "NbSb₂ ends, before relaxing and in one cell of its face, in Nb, Sb at 0.6 Å, Sb at 2.2 Å, Nb at 2.8 Å"], "other_endings": [], "bonding": "shortest distance across 1.99 Å (Nb–O, the film's atom first); contacts within 1.17 times their covalent radii and 0.7 Å of both atoms' shortest: Nb–O 6.8 per nm² at 1.99–2.18 Å, Nb–Se 2.7 per nm² at 2.62–2.69 Å, Nb–Bi 2.7 per nm² at 2.84–3.05 Å, Sb–Bi 1.4 per nm² at 3.20 Å", "structure": {"cell_A": [[5.494, 0.0, 0.0], [0.0, 13.402, 0.0], [0.0, 0.0, 50.4]], "symbols": "Bi O O Se Bi Bi O O Se Bi Bi O O Se Bi Bi O O Se Bi Bi O O Se Bi Bi O O Se Bi Bi O O Se Bi Bi O O Se Bi Bi O O Se Bi Bi O O Se Bi Bi O O Se Bi Bi O O Se Bi Bi O O Se Bi Bi O O Se Bi Bi O O Se Bi Bi O O Se Bi Bi O O Se Bi Bi O O Se Bi Sb Sb Nb Sb Sb Nb Sb Sb Nb Sb Sb Nb Sb Sb Nb Sb Sb Nb Sb Sb Nb Sb Sb Nb Sb Sb Nb Sb Sb Nb Sb Sb Nb Sb Sb Nb Sb Sb Nb Sb Sb Nb Sb Sb Nb Sb Sb Nb", "substrate_atoms": 90, "positions_from_the_learned_potential_A": [[2.74, 0.8, 7.44], [4.05, 5.79, 7.78], [1.43, 5.79, 7.78], [5.49, 2.23, 7.8], [2.74, 4.15, 8.41], [5.49, 6.31, 9.36], [1.4, 4.52, 10.18], [4.09, 4.52, 10.18], [2.75, 1.18, 10.16], [0.0, 2.85, 10.87], [2.75, 5.12, 11.96], [4.12, 3.41, 12.7], [1.37, 3.41, 12.7], [5.49, 0.05, 12.7], [2.75, 1.69, 13.43], [5.49, 3.99, 14.47], [1.37, 2.28, 15.2], [4.12, 2.28, 15.2], [2.75, 5.63, 15.2], [5.49, 0.57, 15.94], [2.75, 2.87, 16.97], [4.12, 1.15, 17.71], [1.37, 1.15, 17.71], [5.49, 4.5, 17.71], [2.75, 6.14, 18.44], [5.49, 1.74, 19.48], [1.37, 0.03, 20.21], [4.12, 0.03, 20.21], [2.75, 3.38, 20.21], [5.49, 5.01, 20.95], [2.75, 0.61, 21.98], [4.12, 5.6, 22.72], [1.37, 5.6, 22.72], [5.49, 2.25, 22.72], [2.8, 3.87, 23.59], [0.02, 6.05, 24.46], [1.42, 4.52, 25.26], [4.22, 4.44, 25.25], [2.74, 1.09, 25.09], [0.12, 3.01, 26.19], [2.61, 5.78, 27.52], [4.37, 3.42, 28.07], [1.42, 3.55, 28.11], [5.33, 13.33, 27.78], [2.89, 1.87, 28.07], [2.74, 7.5, 7.44], [4.05, 12.49, 7.78], [1.43, 12.5, 7.78], [5.49, 8.93, 7.8], [2.74, 10.85, 8.41], [5.49, 13.01, 9.36], [1.4, 11.22, 10.18], [4.09, 11.22, 10.18], [2.75, 7.88, 10.16], [0.0, 9.56, 10.87], [2.75, 11.82, 11.96], [4.12, 10.11, 12.7], [1.37, 10.11, 12.7], [5.49, 6.76, 12.7], [2.75, 8.39, 13.43], [5.49, 10.69, 14.47], [1.37, 8.98, 15.2], [4.12, 8.98, 15.2], [2.75, 12.33, 15.2], [5.49, 7.27, 15.94], [2.75, 9.57, 16.97], [4.12, 7.85, 17.71], [1.37, 7.85, 17.71], [5.49, 11.2, 17.71], [2.75, 12.84, 18.44], [5.49, 8.44, 19.48], [1.37, 6.73, 20.21], [4.12, 6.73, 20.21], [2.75, 10.08, 20.21], [5.49, 11.72, 20.95], [2.75, 7.32, 21.98], [4.12, 12.3, 22.72], [1.37, 12.3, 22.72], [5.49, 8.95, 22.72], [2.71, 10.64, 23.41], [0.03, 13.0, 24.43], [1.31, 11.13, 25.13], [4.11, 11.16, 25.21], [2.68, 7.81, 25.39], [5.45, 9.44, 25.5], [2.94, 11.95, 27.01], [3.49, 10.16, 28.19], [2.84, 12.46, 29.31], [5.48, 6.16, 28.29], [1.33, 9.29, 28.32], [2.11, 5.04, 42.96], [3.43, 2.56, 42.23], [3.18, 4.62, 40.25], [0.43, 3.69, 39.69], [3.1, 2.73, 38.06], [1.72, 5.14, 37.46], [0.2, 3.79, 35.47], [3.11, 4.64, 34.95], [1.54, 3.31, 32.9], [4.3, 2.42, 32.22], [2.91, 4.76, 30.73], [0.14, 3.87, 29.78], [0.73, 1.69, 42.96], [2.06, 12.61, 42.23], [1.81, 1.26, 40.25], [4.55, 0.34, 39.69], [1.72, 12.78, 38.06], [0.35, 1.79, 37.46], [4.32, 0.44, 35.47], [1.73, 1.29, 34.95], [0.21, 13.38, 32.98], [2.99, 12.44, 32.56], [1.43, 1.4, 30.8], [4.18, 0.28, 30.24], [4.85, 11.74, 42.96], [0.68, 9.26, 42.23], [0.44, 11.32, 40.25], [3.18, 10.4, 39.69], [0.35, 9.43, 38.06], [4.47, 11.84, 37.46], [2.95, 10.49, 35.47], [0.36, 11.34, 34.95], [4.32, 9.98, 32.98], [1.59, 9.06, 32.39], [0.21, 11.4, 30.9], [2.94, 10.69, 30.21], [3.48, 8.39, 42.96], [4.8, 5.91, 42.23], [4.56, 7.97, 40.25], [1.81, 7.05, 39.69], [4.47, 6.08, 38.06], [3.09, 8.49, 37.46], [1.58, 7.14, 35.47], [4.48, 7.99, 34.95], [2.96, 6.62, 32.93], [0.17, 5.68, 32.26], [4.24, 8.12, 30.74], [1.5, 7.18, 30.17]], "relaxed_positions_A": [[2.74, 0.8, 7.44], [4.05, 5.79, 7.78], [1.43, 5.79, 7.78], [5.49, 2.23, 7.8], [2.74, 4.15, 8.41], [5.49, 6.31, 9.36], [1.4, 4.52, 10.18], [4.09, 4.52, 10.18], [2.75, 1.18, 10.16], [0.0, 2.85, 10.87], [2.75, 5.12, 11.96], [4.12, 3.41, 12.7], [1.37, 3.41, 12.7], [5.49, 0.05, 12.7], [2.75, 1.69, 13.43], [5.49, 3.99, 14.47], [1.37, 2.28, 15.2], [4.12, 2.28, 15.2], [2.75, 5.63, 15.2], [5.49, 0.57, 15.94], [2.75, 2.87, 16.97], [4.12, 1.15, 17.71], [1.37, 1.15, 17.71], [5.49, 4.5, 17.71], [2.75, 6.14, 18.44], [5.49, 1.74, 19.48], [1.37, 0.03, 20.21], [4.12, 0.03, 20.21], [2.75, 3.38, 20.21], [5.49, 5.01, 20.95], [2.75, 0.61, 21.98], [4.12, 5.6, 22.72], [1.37, 5.6, 22.72], [5.49, 2.25, 22.72], [2.83, 3.84, 23.66], [0.05, 6.05, 24.45], [1.45, 4.53, 25.27], [4.27, 4.4, 25.24], [2.69, 1.05, 24.98], [0.18, 3.08, 26.31], [2.67, 6.11, 27.66], [4.39, 3.52, 28.15], [1.41, 3.55, 28.34], [5.32, 13.39, 27.77], [3.0, 1.92, 28.17], [2.74, 7.5, 7.44], [4.05, 12.49, 7.78], [1.43, 12.5, 7.78], [5.49, 8.93, 7.8], [2.74, 10.85, 8.41], [5.49, 13.01, 9.36], [1.4, 11.22, 10.18], [4.09, 11.22, 10.18], [2.75, 7.88, 10.16], [0.0, 9.56, 10.87], [2.75, 11.82, 11.96], [4.12, 10.11, 12.7], [1.37, 10.11, 12.7], [5.49, 6.76, 12.7], [2.75, 8.39, 13.43], [5.49, 10.69, 14.47], [1.37, 8.98, 15.2], [4.12, 8.98, 15.2], [2.75, 12.33, 15.2], [5.49, 7.27, 15.94], [2.75, 9.57, 16.97], [4.12, 7.85, 17.71], [1.37, 7.85, 17.71], [5.49, 11.2, 17.71], [2.75, 12.84, 18.44], [5.49, 8.44, 19.48], [1.37, 6.73, 20.21], [4.12, 6.73, 20.21], [2.75, 10.08, 20.21], [5.49, 11.72, 20.95], [2.75, 7.32, 21.98], [4.12, 12.3, 22.72], [1.37, 12.3, 22.72], [5.49, 8.95, 22.72], [2.73, 10.67, 23.47], [0.06, 13.05, 24.43], [1.31, 11.15, 25.14], [4.1, 11.17, 25.26], [2.67, 7.88, 25.38], [5.49, 9.46, 25.56], [2.95, 11.99, 27.01], [3.45, 10.22, 28.23], [2.8, 12.57, 29.32], [5.47, 6.2, 28.37], [1.22, 9.47, 28.47], [2.05, 5.13, 43.05], [3.38, 2.65, 42.32], [3.13, 4.7, 40.34], [0.38, 3.78, 39.78], [3.04, 2.82, 38.14], [1.67, 5.23, 37.55], [0.15, 3.88, 35.55], [3.05, 4.73, 35.04], [1.51, 3.4, 32.99], [4.28, 2.47, 32.34], [2.93, 4.85, 30.84], [0.17, 3.95, 29.84], [0.68, 1.78, 43.05], [2.0, 12.7, 42.32], [1.76, 1.35, 40.34], [4.5, 0.43, 39.78], [1.67, 12.87, 38.14], [0.29, 1.88, 37.55], [4.27, 0.53, 35.55], [1.68, 1.38, 35.04], [0.15, 13.44, 33.09], [2.92, 12.53, 32.63], [1.41, 1.45, 30.9], [4.13, 0.31, 30.31], [4.8, 11.83, 43.05], [0.63, 9.35, 42.32], [0.38, 11.41, 40.34], [3.13, 10.48, 39.78], [0.3, 9.52, 38.14], [4.41, 11.93, 37.55], [2.9, 10.58, 35.55], [0.31, 11.43, 35.04], [4.29, 10.08, 33.05], [1.57, 9.15, 32.45], [0.22, 11.51, 31.0], [2.93, 10.81, 30.26], [3.43, 8.48, 43.05], [4.75, 6.0, 42.32], [4.5, 8.06, 40.34], [1.75, 7.13, 39.78], [4.42, 6.17, 38.14], [3.04, 8.58, 37.55], [1.53, 7.23, 35.55], [4.43, 8.08, 35.04], [2.93, 6.72, 33.02], [0.17, 5.79, 32.37], [4.23, 8.21, 30.82], [1.49, 7.26, 30.23]], "largest_force_eV_per_A": 0.072}, "notes_on_the_results": {"warnings": ["The Fermi level has reached r²SCAN's own conduction band, whose carriers hold it back, so the barriers are less sure. The edges are read just behind the relaxed atoms.", "NbSb₂ has few states at its Fermi level, which its faces, strain or doping can therefore move, and it's calculated without spin–orbit coupling.", "The joined cell has rearranged, moving an atom of O in Bi₂O₂Se by 3.3 Å, and another search could end elsewhere.", "The crystals have begun to react or mix, and the values include that. These atoms have lost at least half of their shortest bonds to their own crystal, and are bonded to the other: 2 Bi of Bi₂O₂Se (from O to Nb).", "The comparison with measurements had no search of the whole zone, and took every spin–orbit shift from r²SCAN, so it doesn't test how the edges of Bi₂O₂Se are found here."], "why_null": "Values of electron_barrier_eV, hole_barrier_eV and interface_dipole_eV that aren't known to be sound are left out."}, "run_times": ["structure search with the learned potential PET-MAD and D3 (138 atoms): 384 s on 16 vCPUs (AMD EPYC).", "r²SCAN+rVV10 potentials and edges of a bulk crystal in our DFT code (5 atoms): 5 s on 16 vCPUs (AMD EPYC).", "HSE06 band edges of a bulk crystal in our DFT code (5 atoms): 6 s on 16 vCPUs (AMD EPYC).", "r²SCAN+rVV10 relaxation of a slab in our DFT code, 3 runs (48 to 138 atoms): 109 to 1,753 s each on 16 vCPUs (Intel Xeon).", "r²SCAN+rVV10 single point of a slab in our DFT code, 2 runs (90 to 138 atoms): 151 to 631 s each on 60 vCPUs (AMD EPYC, Intel Xeon).", "r²SCAN+rVV10 single point of a slab in our DFT code (48 atoms): 122 s on 16 vCPUs (Intel Xeon).", "HSE06 band edges of Bi₂O₂Se, at listed points and over the zone, in our DFT code (5 atoms): 14 s on 16 vCPUs (AMD EPYC).", "HSE06 band edges of Bi₂O₂Se over the zone, without and with spin–orbit coupling, each started from r²SCAN, in our DFT code (5 atoms): 34 s on 16 vCPUs (Intel Xeon)."]}